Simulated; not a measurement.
{"film": "amorphous In–Ga–Zn oxide (In:Ga:Zn = 2:1:1)", "defect": "an added N₂ molecule", "series": "N₂ molecules in amorphous In–Ga–Zn oxide (In:Ga:Zn = 2:1:1), from site to site", "method": "Plane-wave PAW DFT in our DFT code, at the one k-point (¼, ¼, ¼) and at the film's own fixed lattice. r²SCAN found the structures, with the middle of a smooth cutoff at 330 eV in the searches and then at 540 eV. HSE06, DD-PBE0 and HISS are single points at those structures, at 510 eV. DD-PBE0 has 1/ε∞ = 0.267 of exact exchange, by the film's calculated ε∞, and HISS is a double range-separated hybrid. An even number of electrons was relaxed without spin, and then tested for a lower magnetic state in r²SCAN, but not in the hybrids. \"HSE06, relaxed\" is no single point, but has each structure converged again in HSE06. At each charge DFT relaxed starting structures about the site. Where a first round of those gave a form of the wanted sort, with an even number of electrons, a learned potential proposed more. The lowest form of that sort was taken, which needn't be the lowest in the cell. Where hops were searched, it then settled, step by step, into any lower minimum that it reaches with its charge kept, either over less than 0.2 eV or, if that minimum is no hop away, by a way no higher than its lowest hop. The film wasn't annealed about it. Only whole, neutral N₂ was searched. The first starts lay within about 3.5 Å of the chosen O, and were followed wherever they relaxed to. No dispersion correction was added, which would lower a molecule's energy in the film. Its turning and rattling are treated as harmonic vibrations, which is crude in a wide void. A formation energy counts from the free molecule at rest. The edges are from a 2×2×2 mesh through Γ. Electrons that spread over more than a quarter of the atoms are the band's, and give no value. Atoms' charges and spins, lengths and harmonic wavenumbers are r²SCAN's, the last with all but the defect's own atoms held. A free energy adds the ideal gases, those atoms' modes and an O₂'s spin states, less the chosen O's three modes for each O of the film that those atoms include or replace, and no other change in the film's vibrations or edges. To see whether the glass itself had relaxed, each of r²SCAN's forms was undone and relaxed, which can miss a gain. A form one hop away wasn't, and may include one. It's the end of a hop that was recorded, and others may end lower. In, Ga and Zn count as bonded to O, F or N within 2.65, 2.35 and 2.5 Å, and to Cl within 0.35 more. Two anions are bonded within 2.1 Å, or 2.3 with Cl. A metal's count of O leaves out an added O₂. Its bond to O is broken or made if it passes that length by 0.15 Å on both sides. Coordinates are in Å from the middle of the defect's anions, or from the O that has most of a lone hole, as are a form's distances to the chosen site and to other forms. The film's change leaves out any atom that is added or taken out, with its bonds.", "film's_making": "The film is modelled by 8 cubic, periodic and stoichiometric cells of 171 atoms, with no surface and no hydrogen of their own. A learned potential cooled each from a melt, at 10 K/ps from 1,900 to 700 K, at no pressure. r²SCAN relaxed the cells to zero pressure, though a cube keeps a shear stress of about 1 GPa, and aged them: it put a vacancy (neutral, and +2) or a proton at each O, or a hydride beside each metal atom, relaxed, undid that and relaxed again, and kept any form that was over 0.04 eV lower with no O–O or metal–metal bond. A wider search can still find lower ones. A sputtered or ALD film isn't made so, and its structure may differ.", "known_errors": "At 30 sites of ten such defects in three compositions, r²SCAN's search was repeated with up to twice the starts and other random shakes. Of their 55 forms, 51 kept their energy within 0.05 eV. The other four differed by 0.3 to 0.5 eV (20 to 35% of r²SCAN's mean gap), two each way, so a search can miss a lower form. In cells four times as large, relaxed again in r²SCAN at the lower cutoff and with no new search, 55 formation energies moved by 0.13 eV, and 39 levels by 0.12 (root mean squares; both about 9% of that gap). Those of charged added O, of two holes and of two trapped electrons moved by up to 0.5. At the same structures, 16 r²SCAN levels differed in VASP by 0.04 eV, and 47 formation energies by 0.08 (root mean squares; 3 and 6% of that gap).", "lab_check": "No energy or level of this defect in an amorphous film was compared with a measurement, so those and their trends with composition are unchecked.", "cell": {"atoms": "In36 Ga18 Zn18 O99", "side_Å": 13.07, "film's_density_g/cm³": 6.1}, "site": "cell 1, site 86, an O that was chosen beside its cell's widest void", "cell's_gap_eV": {"r²SCAN": 1.39, "HSE06": 2.46, "DD-PBE0": 3.31, "HISS": 3.38, "HSE06, relaxed": 2.52}, "charges": [{"charge": "0", "starting_structures": "27", "it_is": "an N₂ molecule", "bonds": ["N–N at 1.097 Å"], "its_anions": [{"atom": "N", "its_metals_(and_how_many_O_each_has)": "Zn at 2.40 Å (3 O)", "Bader_charge_e": -0.04}, {"atom": "N", "its_metals_(and_how_many_O_each_has)": "none", "Bader_charge_e": -0.07}], "from_the_chosen_site_Å": 3.01, "film's_change": {"furthest_move": "O by 0.45 Å"}, "atoms_within_3.5_Å_xyz": "N -0.24 0.01 -0.49; N 0.24 -0.01 0.49; Zn 0.35 -2.03 -1.62; O 1.84 1.88 0.28; O -0.65 -2.60 -0.14; O -2.67 -0.25 0.41; In 2.47 0.81 -1.38; O 1.71 -0.94 -2.21; O -0.37 2.45 -1.74; In 1.00 1.61 2.46; In -2.23 1.34 1.73; O -0.84 0.29 3.02; Ga -2.33 -2.09 0.40; O -0.50 2.71 1.59; O 2.05 -2.54 1.10", "its_own_atoms'_wavenumbers_cm⁻¹": [2349, 273, 251, 220, 207, 92], "formation_energy_eV": {"r²SCAN": 1.24, "HSE06": 1.65, "DD-PBE0": 1.63, "HISS": 1.57, "HSE06, relaxed": 1.64}, "to_add_for_a_free_energy_eV": {"against": "1 bar of N₂", "100 °C": 0.61}}], "note_on_the_runs": "A run of rough relaxations has up to four, with the time of all and the steps of the longest.", "run_times": ["rough r²SCAN relaxations of a search, in our DFT code, 8 runs (171 to 173 atoms): 111 to 1,229 s each on 4 vCPUs (AMD EPYC, Intel Xeon).", "relaxations with a learned potential, and not DFT (173 atoms): 9 s on one shared H100.", "r²SCAN relaxation and single point, in our DFT code (173 atoms): 233 s on 8 vCPUs (AMD EPYC).", "single points in HSE06, DD-PBE0, HISS, with the search for lower states, in our DFT code (173 atoms): 57 s on one H100.", "HSE06 relaxation and single point, in our DFT code (173 atoms): 26 s on one H100.", "r²SCAN force constants by finite differences, in our DFT code, 2 runs (171 to 173 atoms): 325 to 387 s each on 8 vCPUs (AMD EPYC, Intel Xeon).", "the molecule N₂ in each method, with its modes, in our DFT code (2 atoms): 489 s on 8 vCPUs (Intel Xeon).", "rough r²SCAN relaxations of a search, in our DFT code (171 atoms): 64 s on 8 vCPUs (AMD EPYC).", "r²SCAN relaxation and single point, in our DFT code (171 atoms): 13 s on one H200.", "single points in HSE06, DD-PBE0, HISS, with the search for lower states, in our DFT code (171 atoms): 39 s on one H200.", "HSE06 relaxation and single point, in our DFT code (171 atoms): 28 s on one H200.", "single points in r²SCAN, HSE06, DD-PBE0, HISS, with the search for lower states, in our DFT code (171 atoms): 138 s on one H200.", "single points in HSE06, with the search for lower states, in our DFT code (171 atoms): 36 s on one H200."]}